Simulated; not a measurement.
{"formula": "Fr2Bi2O5", "space_group": "P1", "property": "orbital make-up of the electronic states", "method": {"name": "r²SCAN, with Löwdin's projections of the states", "program": "our DFT code", "known_error": "In our tests on 61 crystals, our DFT code and VASP agreed within 0.05 eV on a centre and 1 point on a share nine times in ten, but another choice of orbitals often changes a share by 10 to 60% of itself, and typically moves a centre by 0.1 eV, or by 0.3 for an early metal's d and 0.7 for a metal's p."}, "notes": ["Our DFT code projects the states on free atoms' orbitals, made orthogonal by Löwdin's method, and our own script averages over energy, so counts and shares are approximate.", "A shell's centre is the mean energy of the middle 80% of its filled states, over all its element's atoms, and its marks are the means around their 10% and 90% points. Its count includes its share of the bonds, so a formally empty shell has one too.", "What a shell has below the lowest energy that is counted, as in the 2s bands of N, O and F, is left out, so its count can be short.", "Energies are from the valence-band top, and states are counted down to −12 eV, or −17 for Bi 6s. A shell may have gaps between its marks, so its centre is a mean and needn't be a level. Weight in a distant band can pull a mark far out, and the centre too.", "The shares of the highest filled and the lowest empty state are means over any states that are degenerate with them. Those within 0.3 eV can differ, since a flatter band nearby can outweigh that state.", "The rest of the states lies in shells that aren't named, such as most elements' outer s, or in no orbital, as between the atoms. Most metals' empty p shells aren't projected on, so their neighbours' counts and shares take in part of that weight.", "These states are calculated without spin–orbit coupling, which would split Bi 6p.", "The remaining notes are on the crystal's structure and ground state.", "Nearly all the compounds of Fr from which the hull is built are copies of like elements' compounds, so a missing competing phase is likelier than usual.", "The gap in r²SCAN is typically 20 to 30% too narrow, by our tests."], "structure": {"cell": {"a": 5.909, "b": 6.651, "c": 6.955, "alpha": 65.49, "beta": 69.51, "gamma": 62.05}, "sites": [["Fr", "1a", 0, 0, 0], ["Fr", "1a", 0.2302, 0.281, 0.2864], ["Bi", "1a", 0.42, 0.5265, 0.6177], ["Bi", "1a", 0.7677, 0.7611, 0.6956], ["O", "1a", 0.0557, 0.4827, 0.8569], ["O", "1a", 0.0972, 0.8522, 0.5037], ["O", "1a", 0.5041, 0.5719, 0.8647], ["O", "1a", 0.5524, 0.0525, 0.7907], ["O", "1a", 0.6929, 0.7449, 0.4373]], "relaxed_in": "r²SCAN", "starting_structure": "a guess, made by putting other elements into another crystal's structure, with its cell estimated from like compounds, by learned potentials and a fit to DFT's volumes"}, "values": {"filled_shells": {"Bi 6s": {"electrons_per_atom": 1.3, "centre_eV": -8.48, "lower_mark_eV": -9.6, "upper_mark_eV": -3.7}, "Bi 6p": {"electrons_per_atom": 1.3, "centre_eV": -3.09, "lower_mark_eV": -4.6, "upper_mark_eV": -1.4}, "O 2p": {"electrons_per_atom": 5.0, "centre_eV": -1.67, "lower_mark_eV": -4.5, "upper_mark_eV": -0.5}}, "shares_within_0.3_eV_of_the_valence_band_top_percent": {"O 2p": 80, "Bi 6s": 10, "Bi 6p": 6, "the rest": 5}, "shares_within_0.3_eV_of_the_conduction_band_bottom_percent": {"O 2p": 57, "Bi 6s": 27, "Bi 6p": 6, "the rest": 11}, "shares_of_the_highest_filled_state_percent": {"O 2p": 77, "Bi 6s": 11, "Bi 6p": 9, "the rest": 4}, "shares_of_the_lowest_empty_state_percent": {"O 2p": 54, "Bi 6s": 25, "Bi 6p": 6, "the rest": 15}}, "ground_state": {"method": "r²SCAN", "program": "our DFT code", "energy_above_hull_meV_per_atom": 5, "magnetic_order": "none"}, "run_times": {"this_property": ["Our DFT code, r²SCAN single point with density of states (9 atoms, 120 k-points, 1,080-point k-mesh for the density of states): 42 s on 16 vCPUs (AMD EPYC)."]}}